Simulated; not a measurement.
{"formula": "Mg3MnN3", "space_group": "Cmcm", "property": "magnetocrystalline anisotropy and orbital moments", "method": {"name": "r²SCAN with spin–orbit coupling, in the projected form, by second variation", "program": "dft", "known_error": "Our tests hardly cover such a crystal, and so don't give its error. r²SCAN has no unique form for spins that can tilt. On 60 random magnets with small cells, in the DFT code but with older PAW data and coarser k-meshes, the spin–orbit part in its multicollinear form, which we trust less, differed from the projected form's by a median of 21%, and had the other sign for 6. In the projected form, second variation came within 10% of self-consistent runs for 56 of the 58 of those that had both."}, "notes": ["The anisotropy is for 0 K, and includes the dipolar energy.", "The remaining notes are on the crystal's structure and ground state.", "r²SCAN can choose the wrong magnetic order, or give one to a crystal that really has none."], "caution": "Some of these results are doubtful; see the notes after them.", "values": {"anisotropy_constant_MJ_per_m3": 0.02, "anisotropy_energy_meV_per_magnetic_atom": 0.01, "easy_axis": "a", "hard_axis": "c", "direction_is_clear_of_the_known_error": false}, "structure": {"cell": {"a": 7.752, "b": 9.628, "c": 4.32}, "sites": [["Mg", "4c", 0, 0.1055, 0.25], ["Mg", "8g", 0.2221, 0.3899, 0.25], ["Mn", "4c", 0, 0.6962, 0.25], ["N", "4c", 0, 0.8815, 0.25], ["N", "8g", 0.204, 0.617, 0.25]], "relaxed_in": "r²SCAN", "starting_structure": "a guess, made by putting other elements into another crystal's structure, and relaxing or resizing it with learned potentials"}, "ground_state": {"method": "r²SCAN", "program": "dft", "energy_above_hull_meV_per_atom": 83, "magnetic_order": "antiferromagnetic"}, "notes_on_the_results": {"notes": ["In the calculated order, spins are parallel out to 4.32 Å, and opposed in all of the Mn–Mn pairs at 4.35 Å and in all at 4.56 Å. The real crystal's pattern can be another.", "These values may be far off, even in sign, since it is an insulator whose Mn has 3 of one spin's d orbitals, and none of the other's, over 80% full, but doesn't lie in an octahedron of anions.", "Spin–orbit coupling is added to the collinear state by second variation. In r²SCAN the spin moments within atomic spheres are Mn ±1.60 μB. Without spin–orbit coupling, and on a rough k-mesh, the gap is about 1.1 eV.", "The easiest direction comes out as a. Spins along b cost 0.0101 meV per magnetic atom more, and along c, the hardest, 0.2122. The barrier between the first two is K = 0.020 MJ/m³, to within about 0.026 from the k-points and their smearing. K is too near its error, so which direction is easier isn't settled.", "In meV per magnetic atom, the energy along b less that along a is made of +0.0112 from spin–orbit coupling in second variation and −0.0011 from the dipolar fields between the atoms (without a sample's shape). Half the change in each element's spin–orbit energy is Mg +0.0002, Mn +0.0077, N +0.0032. That splits what two elements cause together equally between them, and would add up to the first part if second order were exact.", "Orbital moments projected on orthogonalised (Löwdin) atomic orbitals are all under 0.002 μB.", "The dipolar part is summed over the spin density of the run without spin–orbit coupling. It leaves out each atom's field on itself, taking an atom to be all the points that lie nearest to it. With touching spheres as the atoms, it would be −0.0037 meV per magnetic atom, in place of −0.0011.", "In its projected form, r²SCAN sees the spin density only along the direction that is being tested, so a tilt of the spins away from that direction has no exchange field.", "The finest k-mesh has 432 points, with a smearing of 0.05 eV. The directions are compared by their free energies at that smearing. The PAW data and the cutoff, of 561 eV, are the defaults of the DFT code.", "The remaining notes are on the crystal's structure and ground state.", "Learned potentials relaxed some other structures of this formula and put them higher, and DFT didn't calculate them, so one may still be lower.", "Without a U, the gap in r²SCAN of a compound with moments on an open d shell can be several times too narrow."]}, "run_times": {"this_property": ["r²SCAN single point (14 atoms, 54 k-points, spin-polarised): 17 s on 4 vCPUs (Intel Xeon).", "NumPy and SciPy, dipolar sum over the spin density: 7 s on 4 vCPUs (Intel Xeon).", "r²SCAN single point with force-theorem magnetic anisotropy, continued from the converged state (14 atoms, 54 k-points, 432-point k-mesh for the non-self-consistent bands, spin-polarised): 1.9 min on 4 vCPUs (Intel Xeon).", "Together these used 9.2 vCPU-minutes."]}}